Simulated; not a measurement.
{"reaction": "Al(CH3CH(CH3)O)(CH3)2 + H → Al(CH3CH(CH3)O)(CH2)(CH3) + H2", "what": "Abstraction in the gas: H takes H from C.", "abbreviations": {"CH3CH(CH3)O": "isopropoxide"}, "about": "One reaction of two uncharged molecules in the gas. The first is a precursor for atomic layer or chemical vapour deposition, a fragment of one or the product of its earlier exchanges, and the other a co-reactant, etchant, by-product or radical that it may meet. Such reactions run where doses overlap, and are only analogues of those on a surface. The reaction was listed by rule, so the same pair may react faster in another way, and its molecules may never have been made. Each is taken as a monomer, though some, such as BH3 and many of Al's, dimerise. Formulas show which atoms are joined, and no multiple bonds.", "method": {"program": "PySCF 2.15.1, in Gaussian basis sets with density fitting. Elements beyond Kr have scalar-relativistic core potentials, and lighter ones no relativity.", "search": "The learned potential OrbMol-v2 searched each molecule's shapes, conformers and spins. It sought the path from random guesses with the bonds half made, and by drawing the free molecules together, and followed each saddle down on both sides. Isomers of one complex are taken to interconvert freely.", "structures": "The lowest few forms of each molecule and the lowest path's saddles were relaxed in ωB97X-D3(BJ), in def2-TZVP with def2-SVP on C and H. So were that path's intermediates, and the reactants' complex and the deepest one where the potential binds them by over 34 kJ/mol, in one whole spin. That functional also gave the harmonic vibrations (by finite differences), the dipoles, the Mayer bond orders and the Hirshfeld charges, whose free atoms are spherical, spin-restricted Hartree–Fock ones.", "energies": "Single points on those structures in def2-TZVPD, with no counterpoise correction. ωB97M-V is the main method, and each molecule has the spin that is lowest in it. Open shells are unrestricted, and so is a singlet saddle, pair's complex or molecule with a partly filled d shell, where ωB97X-D3(BJ) finds that lower. Those states were tested for stability only in that functional, from which the others start. The d⁰ molecules of Cr, Ru and Os were tested too, unless a doubt says otherwise, but are taken as open shells only where all four functionals prefer that by 8 kJ/mol or more, since exact exchange favours it. Other singlet molecules are restricted and untested. r²SCAN has no exact exchange, and usually puts barriers too low. Spin–orbit coupling is left out, but for the levels of free O, OH and halogen atoms, which are from separate first-order PBE0 runs in our DFT code.", "CCSD(T)": "On restricted Hartree–Fock orbitals with a frozen core, in def2-TZVPP, plus MP2's change on going to def2-QZVPP. It isn't extrapolated to a complete basis. Transition metals' outer s and p shells, and the d shells of Ga to Br and In to I, are correlated in these valence bases with no counterpoise correction, which overbinds their saddles and complexes (by up to 26 kJ/mol, or 39%, in a few tests in MP2).", "thermal_terms": "Ideal gases at 1 bar, of rigid rotors with unscaled harmonic vibrations, each in one conformer. The entropy of modes under about 100 cm⁻¹ is damped by Grimme's formula. All the methods share these terms.", "rates": "Transition-state theory from the free reactants over each saddle, with Eckart's tunnelling. That is in series with their meeting, as hard spheres 5 Å across, and with the products' parting, by detailed balance with such a meeting (or for a single product, with its falling apart at kT/h). They're forward rates, in the limit of high pressure, with any complex in a steady state. An error of 10 kJ/mol changes one eightfold at 300 °C. The shared entropies' error can be tenfold too, and isn't in the spread."}, "known_errors": ["Against measurements on small molecules, ωB97M-V missed three of our five marks. Its reaction enthalpies are off by 7 kJ/mol on average (8%) in 27 cases with no transition metal, which passed, and by 20 (24%) in 14 with one, which missed. Its 16 rates of abstraction are off threefold on average, which passed. Its 12 other rates are off twentyfold, and their changes between like cases by 106%, which missed. The worst are its only two of transition metals: Ti(NMe2)4 with NH3 is ten million times too slow, for no known reason, and Fe(CO)4 with H2, which changes spin, 20,000 times too fast. Its 20 activation energies are off by 7 kJ/mol (42%), which missed. In that order CCSD(T), which lacks that Ti case, is off by 6%, 16%, elevenfold, eightfold and 21%. Four more cases have no calculated rate. Nearly all the rates are of silanes and germanes, and none is of Mo, W, Ru, Rh or Ir, nor of an exchange between centres, a silylation, an addition to an oxo or a transfer of O.", "In 47 random cases with a rate, most of them small, a separate search from other random starts gave one over ten times higher in 1 (2%), by 300,000 times, and over ten times lower in 2.", "DFT refines only the potential's lowest saddle for a stage, unless that fails. "], "molecules": {"Al(CH3CH(CH3)O)(CH3)2": {"spin": "singlet", "reacting_bonds": ["C–H 1.10 Å, order 0.93"], "charges_e": ["Al +0.61", "C -0.31"], "dipole_D": 0.99, "symmetry_number": 1}, "H": {"spin": "doublet", "dipole_D": 0.0, "symmetry_number": 1}, "Al(CH3CH(CH3)O)(CH2)(CH3)": {"spin": "doublet", "charges_e": ["Al +0.58"], "dipole_D": 1.12, "symmetry_number": 1}, "H2": {"spin": "singlet", "reacting_bonds": ["H–H 0.76 Å, order 1.00"], "dipole_D": 0.0, "symmetry_number": 2}}, "reaction_enthalpy_at_298_K_kJ_mol": {"ωB97M-V": -16.7, "PW6B95-D3(BJ)": -18.4, "PBE0-D3(BJ)": -12.5, "r²SCAN-D4": -31.4, "CCSD(T)": -23.0, "range": "18.9 kJ/mol, 93% of their mean size", "signs": "agree"}, "of_which_zero_point_kJ_mol": -6.7, "reaction_entropy_at_298_K_J_mol_K": 12.9, "ωB97M-V_reaction_free_energy_at_1_bar_kJ_mol": {"100 °C": -21.8, "200 °C": -23.7, "300 °C": -25.8, "400 °C": -27.9}, "paths": [{"whole_spin": "doublet", "tries": 212, "path": "The lowest found. A lower one may exist.", "stages": [{"saddle_between": "the reactants' complex and the products' complex, by descents on the potential, whose saddle is like this one", "imaginary_mode_cm-1": "1443i", "enthalpy_over_the_free_reactants_at_298_K_kJ_mol": {"ωB97M-V": 30.8, "PW6B95-D3(BJ)": 21.6, "PBE0-D3(BJ)": 18.1, "r²SCAN-D4": 2.0, "CCSD(T)": 30.4, "range": "28.8 kJ/mol, 140% of their mean size", "signs": "too near zero to tell"}, "of_which_zero_point_kJ_mol": -5.0, "entropy_at_298_K_J_mol_K": -100.7, "parting": ["C–H 1.34 Å, order 0.48"], "forming": ["H–H 0.96 Å, order 0.47"], "charge_on_the_first_reactants_atoms_e": 0.02, "spin_on_them": 0.57, "structure_Å": "Al 0.00 0.00 0.00; C 1.35 0.67 -1.22; H 1.50 0.00 -2.08; H 1.06 1.66 -1.62; H 2.33 0.81 -0.72; C -0.29 0.72 1.78; H -0.82 0.11 2.53; H 0.50 1.31 2.26; H -1.21 1.68 1.57; C -3.37 -0.91 -0.01; H -3.17 0.06 0.47; H -3.61 -0.72 -1.07; H -4.25 -1.35 0.48; C -2.16 -1.83 0.10; H -1.93 -1.97 1.17; C -2.41 -3.19 -0.53; H -1.52 -3.83 -0.44; H -3.25 -3.70 -0.04; H -2.65 -3.07 -1.60; O -1.04 -1.23 -0.54; H -1.86 2.38 1.55"}], "lowest_complexes_found": [{"what": "the reactants' complex", "enthalpy_over_the_free_reactants_at_298_K_kJ_mol": {"ωB97M-V": -28.5, "PW6B95-D3(BJ)": -36.1, "PBE0-D3(BJ)": -31.7, "r²SCAN-D4": -50.0, "range": "21.5 kJ/mol, 59% of their mean size", "signs": "agree"}, "entropy_at_298_K_J_mol_K": -94.2, "parting": ["C–H 1.09 Å, order 0.95"], "forming": ["H–H 2.98 Å, order 0.00"], "other_bonds_between_the_two": ["Al–H 1.60 Å, order 0.95"], "charge_on_the_first_reactants_atoms_e": 0.18, "spin_on_them": 0.97}]}], "rates": {"°C": [100, 200, 300, 400], "log10_rate_constant_cm3_per_molecule_and_s": {"ωB97M-V": [-15.3, -14.5, -13.9, -13.4], "PW6B95-D3(BJ)": [-14.1, -13.5, -13.0, -12.7], "PBE0-D3(BJ)": [-13.6, -13.1, -12.7, -12.4], "r²SCAN-D4": [-11.6, -11.5, -11.3, -11.2], "CCSD(T)": [-15.3, -14.4, -13.8, -13.4], "range": [3.7, 3.0, 2.6, 2.2]}, "ωB97M-V_log10_chance_per_collision": [-6.7, -5.9, -5.3, -4.9], "ωB97M-V_limited_at_300_°C_by": "a saddle", "ωB97M-V_tunnelling_factor_at_the_highest_saddle": [4.3, 2.4, 1.8, 1.5]}, "run_times": ["search over shapes, conformers and spins, with the learned potential OrbMol-v2, 3 runs (2 to 20 atoms): 12 to 78 s each on 4 vCPUs (AMD EPYC, Intel Xeon).", "ωB97X-D3(BJ) relaxations and vibrations, and single points in four functionals, in PySCF, 2 runs (19 to 20 atoms): 726 to 1,103 s each on 8 vCPUs (AMD EPYC).", "ωB97X-D3(BJ) relaxations and vibrations, and single points in four functionals, in PySCF, 2 runs (1 to 2 atoms): 3 to 8 s each on 4 vCPUs (AMD EPYC).", "search for a reaction's path, with the learned potential OrbMol-v2, 2 runs (21 atoms): 434 to 613 s each on 16 vCPUs (AMD EPYC).", "ωB97X-D3(BJ) saddle search and vibrations, and single points in four functionals, in PySCF (21 atoms): 1,371 s on 8 vCPUs (AMD EPYC).", "ωB97X-D3(BJ) relaxation of a complex, its vibrations, and single points in four functionals, in PySCF (21 atoms): 1,754 s on 8 vCPUs (AMD EPYC).", "CCSD(T) in a triple-zeta basis, and MP2 in that and a quadruple-zeta one, in PySCF, 2 runs (19 to 21 atoms): 11,854 to 13,592 s each on 32 vCPUs (AMD EPYC, Intel Xeon).", "CCSD(T) in a triple-zeta basis, and MP2 in that and a quadruple-zeta one, in PySCF (20 atoms): 2,099 s on 16 vCPUs (Intel Xeon).", "CCSD(T) in a triple-zeta basis, and MP2 in that and a quadruple-zeta one, in PySCF, 2 runs (1 to 2 atoms): 2 to 4 s each on 4 vCPUs (AMD EPYC)."]}